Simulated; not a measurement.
{"series": "Wet etching by OH⁻, with 6 further water molecules: In(OH)₂(H₂O) bound to an element of group V", "what_changes": "the group that leaves", "about": "These values are gathered from the members' own records, and the series may have further members that aren't given here. A pair of members is compared in the methods that have both. The methods disagree on it if two put it in opposite orders, each by more than any stated margin, and it's otherwise too close to tell if one is within that margin. Signs are counted likewise. A percentage is null where the mean size is within the margin. Agreement between methods doesn't show that they're right.", "quantities": [{"quantity": "the free-energy barrier at 25 °C, in kJ/mol, as the largest rise from the separate reactants, their complex or an intermediate", "methods_and_checks": ["Each cluster is a free molecule, whose name gives the bond that breaks after a dash, or as atoms 1 and 2 of its SMILES, and one step's rate isn't a film's etch rate. The functionals' values are def2-TZVPD single points by PySCF 2.15.1, in SMD water unless another continuum is named, on B3LYP-D4's structures, which a learned potential proposed, and with B3LYP-D4's vibrations. Any CCSD(T) is Psi4 1.11's DLPNO, with MP2's correction to the basis limit and ωB97M-V's solvation. The separate reactants are the cluster alone, and the etchant with its waters, each at 1 mol/L but for water, which is pure. Every method's barrier is along the path whose top is the lowest found by ωB97M-V, though it may start from a minimum beside that path, and every method's highest free energy is on that same path, which needn't be the lowest by the other methods. These calculations missed their check against measurements. ωB97M-V's barriers are 13 kJ/mol (17%) off on average for molecules in water, and order 49 of 53 clearly different pairs rightly, but its differences are about as far off as the measured ones are large. Against films' etch rates it's 27 kJ/mol (30%) off for Si, Ge and their compounds, and 44 (54%) too low for metals' oxides. It orders only 24 of 35 clear pairs of films rightly, and wrongly makes nitride faster than silica in dilute HF, and Ge slower than Si in H₂O₂.", "A metal starts with at most four neighbours here, fewer than it has in many solids, and so may react far more easily than its film. Its levels include its uptake of water, which is taken to be fast, so they aren't like for like with a nonmetal's. It can take up only the case's own few waters, which it shares with any second metal, so it may still have too few.", "Water's own path also runs in such a bath, so a barrier above water's doesn't mean that this etchant slows the step."], "members": [{"member": "In(OH)₂(H₂O)–PH₂", "note": "Hydrolysis.", "ωB97M-V": 99.3, "PBE0-D3(BJ)": 107.8, "r²SCAN-D4": 97.8, "LC-ωPBE-D3(BJ)": 100.4, "ωB97M-V in C-PCM": 98.5}, {"member": "In(OH)₂(H₂O)–AsH₂", "note": "Hydrolysis. Its record lists a doubt.", "ωB97M-V": 103.2, "PBE0-D3(BJ)": 108.7, "r²SCAN-D4": 98.5, "LC-ωPBE-D3(BJ)": 100.4, "ωB97M-V in C-PCM": 96.3}], "agreement": {"margin": 4.0, "all methods": {"on_each_member's_sign": {"agree": 2, "disagree": 0}, "on_each_pair's_order": {"agree": 0, "disagree": 0, "too_close_to_tell": 1}}, "PBE0-D3(BJ) against ωB97M-V": {"on_each_member's_sign": {"agree": 2, "disagree": 0}, "on_each_pair's_order": {"agree": 0, "disagree": 0, "too_close_to_tell": 1}, "mean_difference": 7.0, "mean_absolute_difference_as_percent_of_the_mean_size": 6.9, "mean_absolute_difference_in_changes_between_members_as_percent_of_their_mean_size": null}, "r²SCAN-D4 against ωB97M-V": {"on_each_member's_sign": {"agree": 2, "disagree": 0}, "on_each_pair's_order": {"agree": 0, "disagree": 0, "too_close_to_tell": 1}, "mean_difference": -3.1, "mean_absolute_difference_as_percent_of_the_mean_size": 3.1, "mean_absolute_difference_in_changes_between_members_as_percent_of_their_mean_size": null}, "LC-ωPBE-D3(BJ) against ωB97M-V": {"on_each_member's_sign": {"agree": 2, "disagree": 0}, "on_each_pair's_order": {"agree": 0, "disagree": 0, "too_close_to_tell": 1}, "mean_difference": -0.85, "mean_absolute_difference_as_percent_of_the_mean_size": 1.9, "mean_absolute_difference_in_changes_between_members_as_percent_of_their_mean_size": null}, "ωB97M-V in C-PCM against ωB97M-V": {"on_each_member's_sign": {"agree": 2, "disagree": 0}, "on_each_pair's_order": {"agree": 0, "disagree": 0, "too_close_to_tell": 1}, "mean_difference": -3.85, "mean_absolute_difference_as_percent_of_the_mean_size": 3.8, "mean_absolute_difference_in_changes_between_members_as_percent_of_their_mean_size": null}}}, {"quantity": "the path's highest free energy above the separate reactants at 25 °C, in kJ/mol", "methods_and_checks": ["Each cluster is a free molecule, whose name gives the bond that breaks after a dash, or as atoms 1 and 2 of its SMILES, and one step's rate isn't a film's etch rate. The functionals' values are def2-TZVPD single points by PySCF 2.15.1, in SMD water unless another continuum is named, on B3LYP-D4's structures, which a learned potential proposed, and with B3LYP-D4's vibrations. Any CCSD(T) is Psi4 1.11's DLPNO, with MP2's correction to the basis limit and ωB97M-V's solvation. The separate reactants are the cluster alone, and the etchant with its waters, each at 1 mol/L but for water, which is pure. Every method's barrier is along the path whose top is the lowest found by ωB97M-V, though it may start from a minimum beside that path, and every method's highest free energy is on that same path, which needn't be the lowest by the other methods. These calculations missed their check against measurements. ωB97M-V's barriers are 13 kJ/mol (17%) off on average for molecules in water, and order 49 of 53 clearly different pairs rightly, but its differences are about as far off as the measured ones are large. Against films' etch rates it's 27 kJ/mol (30%) off for Si, Ge and their compounds, and 44 (54%) too low for metals' oxides. It orders only 24 of 35 clear pairs of films rightly, and wrongly makes nitride faster than silica in dilute HF, and Ge slower than Si in H₂O₂.", "A metal starts with at most four neighbours here, fewer than it has in many solids, and so may react far more easily than its film. Its levels include its uptake of water, which is taken to be fast, so they aren't like for like with a nonmetal's. It can take up only the case's own few waters, which it shares with any second metal, so it may still have too few.", "Water's own path also runs in such a bath, so a barrier above water's doesn't mean that this etchant slows the step."], "members": [{"member": "In(OH)₂(H₂O)–PH₂", "ωB97M-V": 59.2, "PBE0-D3(BJ)": 61.6, "r²SCAN-D4": 49.0, "LC-ωPBE-D3(BJ)": 63.7, "ωB97M-V in C-PCM": 35.9}, {"member": "In(OH)₂(H₂O)–AsH₂", "ωB97M-V": 64.4, "PBE0-D3(BJ)": 64.7, "r²SCAN-D4": 51.9, "LC-ωPBE-D3(BJ)": 64.9, "ωB97M-V in C-PCM": 33.6}], "agreement": {"margin": 4.0, "all methods": {"on_each_member's_sign": {"agree": 2, "disagree": 0}, "on_each_pair's_order": {"agree": 0, "disagree": 0, "too_close_to_tell": 1}}, "PBE0-D3(BJ) against ωB97M-V": {"on_each_member's_sign": {"agree": 2, "disagree": 0}, "on_each_pair's_order": {"agree": 0, "disagree": 0, "too_close_to_tell": 1}, "mean_difference": 1.35, "mean_absolute_difference_as_percent_of_the_mean_size": 2.2, "mean_absolute_difference_in_changes_between_members_as_percent_of_their_mean_size": 40.4}, "r²SCAN-D4 against ωB97M-V": {"on_each_member's_sign": {"agree": 2, "disagree": 0}, "on_each_pair's_order": {"agree": 0, "disagree": 0, "too_close_to_tell": 1}, "mean_difference": -11.4, "mean_absolute_difference_as_percent_of_the_mean_size": 18.4, "mean_absolute_difference_in_changes_between_members_as_percent_of_their_mean_size": 44.2}, "LC-ωPBE-D3(BJ) against ωB97M-V": {"on_each_member's_sign": {"agree": 2, "disagree": 0}, "on_each_pair's_order": {"agree": 0, "disagree": 0, "too_close_to_tell": 1}, "mean_difference": 2.5, "mean_absolute_difference_as_percent_of_the_mean_size": 4.0, "mean_absolute_difference_in_changes_between_members_as_percent_of_their_mean_size": 76.9}, "ωB97M-V in C-PCM against ωB97M-V": {"on_each_member's_sign": {"agree": 2, "disagree": 0}, "on_each_pair's_order": {"agree": 0, "disagree": 0, "too_close_to_tell": 1}, "mean_difference": -27.1, "mean_absolute_difference_as_percent_of_the_mean_size": 43.8, "mean_absolute_difference_in_changes_between_members_as_percent_of_their_mean_size": 144.2}}}]}